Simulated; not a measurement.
{"formula": "Fr2PtCl6", "space_group": "Fm-3m", "property": "orbital make-up of the electronic states", "method": {"name": "r²SCAN+rVV10, with Löwdin's projections of the states", "program": "our DFT code", "known_error": "In our tests on 61 crystals, our DFT code and VASP agreed within 0.05 eV on a centre and 1 point on a share nine times in ten, but another choice of orbitals often changes a share by 10 to 60% of itself, and typically moves a centre by 0.1 eV, or by 0.3 for an early metal's d and 0.7 for a metal's p."}, "notes": ["Our DFT code projects the states on free atoms' orbitals, made orthogonal by Löwdin's method, and our own script averages over energy, so counts and shares are approximate.", "A shell's centre is the mean energy of the middle 80% of its filled states, over all its element's atoms, and its marks are the means around their 10% and 90% points. Its count includes its share of the bonds, so a formally empty shell has one too.", "Energies are from the valence-band top, and states are counted down to −12 eV, or −17 for Cl 3p. A shell may have gaps between its marks, so its centre is a mean and needn't be a level. Weight in a distant band can pull a mark far out, and the centre too.", "The shares of the highest filled and the lowest empty state are means over any states that are degenerate with them. Those within 0.3 eV can differ, since a flatter band nearby can outweigh that state.", "The rest of the states lies in shells that aren't named, such as most elements' outer s, or in no orbital, as between the atoms. Most metals' empty p shells aren't projected on, so their neighbours' counts and shares take in part of that weight.", "These states are calculated without spin–orbit coupling, which would split Pt 5d.", "The remaining notes are on the crystal's structure and ground state.", "Nearly all the compounds of Fr from which the hull is built are copies of like elements' compounds, so a missing competing phase is likelier than usual.", "In our tests on compounds of Rh, Ir, Pd, Pt or Au with oxygen or a halogen, the gap in r²SCAN+rVV10 was typically 30 to 50% narrower than HSE06's, which may itself be too wide.", "With spin–orbit coupling a gap in r²SCAN+rVV10 is usually too narrow, so it needn't be nearer the real one than the gap without."], "values": {"filled_shells": {"Pt 5d": {"electrons_per_atom": 8.0, "centre_eV": -3.1, "lower_mark_eV": -4.7, "upper_mark_eV": -0.1}, "Cl 3p": {"electrons_per_atom": 5.4, "centre_eV": -1.5, "lower_mark_eV": -4.4, "upper_mark_eV": -0.2}}, "shares_within_0.3_eV_of_the_valence_band_top_percent": {"Cl 3p": 67, "Pt 5d": 29, "the rest": 3}, "shares_within_0.3_eV_of_the_conduction_band_bottom_percent": {"Cl 3p": 54, "Pt 5d": 40, "the rest": 7}, "shares_of_the_highest_filled_state_percent": {"Cl 3p": 64, "Pt 5d": 34, "the rest": 2}, "shares_of_the_lowest_empty_state_percent": {"Cl 3p": 52, "Pt 5d": 41, "the rest": 7}}, "structure": {"cell": {"a": 10.314}, "sites": [["Fr", "8c", 0.25, 0.25, 0.25], ["Pt", "4a", 0, 0, 0], ["Cl", "24e", 0.2268, 0, 0]], "relaxed_in": "r²SCAN+rVV10", "starting_structure": "a guess, made by putting other elements into another crystal's structure, with its cell estimated from like compounds, by learned potentials and a fit to DFT's volumes"}, "ground_state": {"method": "r²SCAN+rVV10", "program": "our DFT code", "energy_above_hull_meV_per_atom": 0, "magnetic_order": "none"}, "run_times": {"this_property": ["Our DFT code, r²SCAN+rVV10 single point with density of states (9 atoms, 5×5×5 k-mesh, 10×10×10 k-mesh for the density of states): 25 s on 16 vCPUs (Intel Xeon)."]}}